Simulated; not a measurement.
{"formula": "W6AlGe", "space_group": "Pm-3", "property": "electric field gradients and quadrupole couplings", "method": {"name": "r²SCAN", "program": "dft", "known_error": "In our tests on 74 crystals, 83 quadrupole couplings of various elements lay typically 10% from the measured ones, and within 25% four times in five, though small ones can be far off."}, "notes": ["The gradients are for atoms at rest. Vzz is the tensor's principal value of largest size.", "Spin–orbit coupling is left out, which can move the gradients at and beside W. In our tests it moved some heavy elements' by next to nothing, and Bi's in Bi₂Se₃ by over half.", "We haven't compared a gradient at W with measurement, so the known error doesn't cover it."], "values": {"sites": {"W": {"Vzz_1e21_V_per_m2": 9.14, "asymmetry": 0.21, "Vzz_axis": "along ⟨100⟩"}, "Al": {"Vzz_1e21_V_per_m2": 0.0}, "Ge": {"Vzz_1e21_V_per_m2": 0.0}}}, "structure": {"cell": {"a": 4.967}, "sites": [["W", "6f", 0.2495, 0, 0.5], ["Al", "1a", 0, 0, 0], ["Ge", "1b", 0.5, 0.5, 0.5]], "relaxed_in": "r²SCAN", "starting_structure": "a guess, made by putting other elements into a structure that a learned potential had relaxed, and scaling its cell"}, "ground_state": {"method": "r²SCAN", "program": "dft", "energy_above_hull_meV_per_atom": 67, "magnetic_order": "none"}, "notes_on_the_results": {"notes": ["By Löwdin's projections, W's d orbitals hold 5.11 electrons, and dxy + dx²−y² − (dxz + dyz)/2 − dz² is +0.06, with z along the axis of Vzz. These counts move charge from anions to cations, so they compare only between sites with like neighbours, and to about 0.03 electron. A positive imbalance makes Vzz more positive, but uneven p orbitals, which aren't counted, often outweigh it."]}, "run_times": {"this_property": ["r²SCAN single point with electric field gradients (8 atoms, 3,456 k-points): 10 s on 16 vCPUs (AMD EPYC).", "r²SCAN single point with electric field gradients (8 atoms, 1,458 k-points): 10 s on 4 vCPUs (AMD EPYC).", "r²SCAN single point (8 atoms, 686 k-points): 11 s on 4 vCPUs (AMD EPYC).", "Together these used 4.1 vCPU-minutes."]}}